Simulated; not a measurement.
{"material": "Pm-3m TmMg(110) on I-42d AgInSe₂(101)", "family": "metals on semiconductors and insulators", "design": {"substrate": "AgInSe2", "film": "TmMg", "fit": 1}, "method": "One abrupt interface between two stoichiometric slabs in vacuum, at 0 K, with the film strained to the substrate. Indices are on the axes of each space group's standard setting. Each crystal was relaxed beforehand in r²SCAN+rVV10 in VASP. The learned potential PET-MAD ranked its faces and endings, and with D3 chose the arrangement, and but for magnetic metals and some other magnets set the film's thinning and inner displacements and each slab's far face, which DFT holds as they are. r²SCAN+rVV10 in our DFT code (PAW, 480 eV, dipole correction) relaxed up to 6 Å on each side of the interface, and the same atoms of each slab alone, for up to three pairs of endings. The values are those of the pair with the highest work of separation less the cost of its two cuts, which is the potential's less what the bare slabs gain in DFT. Band edges are those of the unstrained bulk crystals in HSE06, plus any spin–orbit shift from r²SCAN in VASP, lined up by the atoms' potentials in each slab's middle, and followed to the interface along any field there.", "check_against_measurements": {"summary": "The barriers were compared with published measurements on 249 pairs, whatever face was measured and with a pair's two barriers related by its measured gap, and were 0.45 eV off for electrons and 0.53 for holes (root mean square), with the largest misses on wide gaps. Their differences between two substrates under one metal beat predicting none, though for electrons only narrowly without the gaps of over 5 eV, but those between two metals on one substrate didn't: they were 0.44 eV off against 0.38, though 70% of those measured at 0.2 eV or more had the right sign. The works were compared with those of 62 pairs, mostly from liquid drops on ceramics or glass and then raised by 28% (the median by which the solid metals' calculated surface energies exceed their liquids' measured surface tensions), and were 0.76 J/m² too high on average, most of all on nitrides, SiC and diamond, and their differences were worse than predicting none (1.04 against 0.54 J/m²). The dipole is unchecked. Where two metals' barriers were calculated to differ by 0.65 eV or more, the measured difference was typically a third of that, so a ranking of metals is the calculation's, and may not hold in real contacts. The 25 electron barriers that were calculated at 0.6 eV or less, with 1.5 eV or more for holes, were 0.5 eV too low on average. About a fifth of the library was added after this comparison: most of its magnets, ordered alloys and semimetals, every crystal of over 24 atoms, and those with Pr, Nd or a noble gas. Eleven electron barriers with those metals, seven of them Cr's, were then 0.77 eV off, or 0.43 without Cr on BN, which was 2.2 eV too low. Three more were stopped unfinished.", "properties": {"electron barrier": {"bar": "missed, with an error in a change of substrate of 0.63 eV, against a bar of 0.40 and 1.31 for predicting no change", "least_change_taken_as_resolved": "0.65 eV"}, "hole barrier": {"bar": "missed, with an error in a change of substrate of 0.80 eV, against a bar of 0.40 and 1.71 for predicting no change", "least_change_taken_as_resolved": "0.8 eV"}}, "failed": {"a barrier's change between two metals on one substrate": "an error of 0.44 eV, against a bar of 0.40 and 0.38 for predicting no change", "work of separation": "an error in a change of 1.04 J/m², against a bar of 0.45 and 0.54 for predicting no change"}}, "known_limit": "Against measurements of liquid metals on crystals with a gap, this method's works of separation did worse than predicting no change. They are those of ideal, clean faces, and can be many times the measured ones, above all on diamond, SiC and nitrides. Where our DFT code holds a lanthanide's 4f shell in the core, it uses pslibrary's PAW files with an added f projector. That projector was set by agreement with VASP, so a repeat in VASP isn't wholly independent. Our DFT code often warns that a k-mesh, which is shifted off Γ, lacks the crystal's symmetry. For 107 bulk crystals with that warning, the HSE06 gaps were within 0.1 eV of VASP's. Its effect on the slabs is untested.", "warnings": ["The 4f electrons of Tm are held in the core, as for a trivalent atom, by pslibrary's PAW files with an added f projector that was set by agreement with VASP.", "Nothing tests how far the two crystals would react in time, or whether this interface could be grown. Other faces, endings or oxygen contents can give very different values."], "caution": "Some of these results are doubtful; see the notes after them.", "substrate": {"formula": "AgInSe2", "space_group": "I-42d", "lattice_lengths_A": [6.128, 6.128, 11.779], "face": "(101)", "cells_in_the_ending": 1, "outer_planes_before_relaxing": "Se, In at 0.7 Å, Se at 1.3 Å, In at 2.0 Å", "on_the_relaxed_bare_face": "each element's outermost atom lies at a depth of 0.0 Å for Se, 1.3 Å for In and 3.2 Å for Ag", "hse06_gap_eV": 0.88, "r2scan_rvv10_gap_without_spin_orbit_coupling_eV": 0.36, "spin_orbit_coupling_included": true, "bare_ionisation_energy_eV": 5.94, "bare_electron_affinity_eV": 5.06}, "film": {"formula": "TmMg", "space_group": "Pm-3m", "lattice_lengths_A": [3.736, 3.736, 3.736], "face": "(110)", "cells_in_the_ending": 1, "outer_planes_before_relaxing": "TmMg, TmMg at 2.6 Å", "on_the_relaxed_bare_face": "each element's outermost atom lies at a depth of 0.0 Å for Mg and 0.3 Å for Tm", "note": "The lattice lengths are the unstrained crystal's, and the bare levels the strained film's.", "bare_work_function_eV": 3.81}, "fit": "6 cells of TmMg(110) on 3 of AgInSe₂(101), with [001] along [1-3-1], in 122.1 Å² and 180 atoms; the film is strained by +2.6% and +0.4% in the plane and −0.5% along its normal", "values": {"electron_barrier_eV": 0.38, "hole_barrier_eV": 0.5, "work_of_separation_J_per_m2": 2.19, "shortest_distance_across_A": 2.55, "interface_dipole_eV": -1.62}, "standard_errors": {}, "definitions": {"electron_barrier_eV": "The substrate's conduction edge less the Fermi level.", "hole_barrier_eV": "The Fermi level less the substrate's valence edge.", "work_of_separation_J_per_m2": "The energy to part the interface into two relaxed slabs, with the film still strained.", "shortest_distance_across_A": "The shortest distance between an atom of the substrate and one of the film.", "interface_dipole_eV": "How far joining raises the film's levels against the substrate's, from where a common vacuum level puts them."}, "search": ["the learned potential PET-MAD, with D3's dispersion, relaxed 32 placings of 2 pairs of endings, and has a work of separation of 2.13 J/m² for this one", "AgInSe₂ ends, before relaxing and in one cell of its face, in Se, In at 0.7 Å, Se at 1.3 Å, In at 2.0 Å", "TmMg ends, before relaxing and in one cell of its face, in TmMg, TmMg at 2.6 Å", "the potential has no spin, and was given Y in place of Tm"], "other_endings": ["in the same DFT with AgInSe₂ ending in Ag, Se at 0.7 Å, Ag at 1.4 Å, Se at 2.1 Å, which ranks 0.20 J/m² behind: electron barrier 0.15 eV, hole barrier 0.73 eV, dipole −1.30 eV and work of separation 2.00 J/m², with a bare ionisation energy of 5.85 eV for AgInSe₂ and Mg–Ag nearest across (its joined cell's furthest atom, of Ag, moved 2.36 Å; less sure, for charge in r²SCAN's own bands, a rearranged joined cell, a rearranged bare slab and the start of a reaction or of mixing)"], "bonding": "shortest distance across 2.55 Å (Mg–Se, the film's atom first); contacts within 1.17 times their covalent radii and 0.7 Å of both atoms' shortest: Mg–Se 6.6 per nm² at 2.55–2.69 Å, Tm–Se 9.8 per nm² at 2.66–2.93 Å, Mg–In 1.6 per nm² at 3.01–3.26 Å, Tm–In 2.5 per nm² at 3.24–3.27 Å", "structure": {"cell_A": [[9.192, 6.639, 0.0], [-9.192, 6.639, 0.0], [0.0, 0.0, 51.84]], "symbols": "Ag Se Ag Se In Se In Se Ag Se Ag Se In Se In Se Ag Se Ag Se In Se In Se Ag Se Ag Se In Se In Se Ag Se Ag Se In Se In Se Ag Se Ag Se In Se In Se Ag Se Ag Se In Se In Se Ag Se Ag Se In Se In Se Ag Se Ag Se In Se In Se Ag Se Ag Se In Se In Se Ag Se Ag Se In Se In Se Ag Se Ag Se In Se In Se Ag Se Ag Se In Se In Se Ag Se Ag Se In Se In Se Ag Se Ag Se In Se In Se Tm Mg Tm Mg Tm Mg Tm Mg Tm Mg Tm Mg Tm Mg Tm Mg Tm Mg Tm Mg Tm Mg Tm Mg Tm Mg Tm Mg Tm Mg Tm Mg Tm Mg Tm Mg Tm Mg Tm Mg Tm Mg Tm Mg Tm Mg Tm Mg Tm Mg Tm Mg Tm Mg Tm Mg Tm Mg Tm Mg", "substrate_atoms": 120, "positions_from_the_learned_potential_A": [[-0.12, 13.02, 7.32], [1.1, 7.86, 6.61], [2.75, 9.18, 8.04], [1.69, 11.7, 8.38], [0.1, 7.21, 8.88], [-1.43, 9.18, 9.7], [0.02, 11.26, 10.34], [-4.6, 6.59, 10.98], [3.06, 8.6, 11.69], [1.5, 10.62, 12.37], [-6.13, 5.99, 13.05], [-1.53, 8.02, 13.76], [-0.0, 10.02, 14.41], [-4.56, 5.39, 15.09], [3.06, 7.4, 15.77], [1.53, 9.4, 16.42], [-6.13, 4.79, 17.13], [-1.56, 6.81, 17.81], [-0.0, 8.82, 18.49], [-4.6, 4.21, 19.2], [-0.0, 12.85, 19.85], [1.56, 8.22, 20.53], [3.06, 10.23, 21.21], [-7.66, 5.59, 21.86], [-0.0, 7.62, 22.57], [-1.56, 9.63, 23.25], [-0.0, 11.65, 23.93], [1.53, 7.04, 24.64], [3.06, 9.04, 25.29], [1.56, 11.05, 25.97], [-6.13, 6.42, 26.65], [-1.53, 8.42, 27.3], [-0.16, 10.6, 27.97], [-4.71, 5.67, 28.72], [3.29, 7.67, 29.64], [1.49, 9.77, 29.94], [-6.89, 5.68, 30.19], [-2.92, 7.4, 33.2], [0.0, 10.23, 32.03], [-6.15, 5.09, 33.0], [2.94, 6.38, 7.32], [-5.03, 7.86, 6.61], [-3.38, 9.18, 8.04], [4.76, 5.06, 8.38], [-6.03, 7.21, 8.88], [1.63, 2.54, 9.7], [3.08, 4.62, 10.34], [7.66, 6.59, 10.98], [-3.06, 8.6, 11.69], [4.56, 3.98, 12.37], [6.13, 5.99, 13.05], [1.53, 1.38, 13.76], [3.06, 3.38, 14.41], [-1.5, 12.03, 15.09], [-3.06, 7.4, 15.77], [-4.6, 9.4, 16.42], [6.13, 4.79, 17.13], [-7.69, 6.81, 17.81], [-6.13, 8.82, 18.49], [-1.53, 10.85, 19.2], [3.06, 6.21, 19.85], [-4.56, 8.22, 20.53], [-3.06, 10.23, 21.21], [4.6, 5.59, 21.86], [-6.13, 7.62, 22.57], [1.5, 3.0, 23.25], [3.06, 5.01, 23.93], [-4.6, 7.04, 24.64], [-3.06, 9.04, 25.29], [4.63, 4.41, 25.97], [6.13, 6.42, 26.65], [1.53, 1.78, 27.3], [2.89, 3.94, 27.91], [7.5, 5.9, 28.82], [-2.92, 7.54, 29.48], [-4.7, 9.47, 29.76], [5.02, 5.53, 30.01], [-0.63, 0.54, 32.54], [2.67, 2.04, 31.45], [5.75, 4.72, 32.58], [-3.19, 6.38, 7.32], [7.23, 7.86, 6.61], [-0.31, 2.54, 8.04], [-1.37, 5.06, 8.38], [6.23, 7.21, 8.88], [4.7, 9.18, 9.7], [-3.04, 4.62, 10.34], [1.53, 6.59, 10.98], [-0.0, 1.96, 11.69], [-1.56, 3.98, 12.37], [-0.0, 5.99, 13.05], [4.6, 8.02, 13.76], [-3.06, 3.38, 14.41], [1.56, 5.39, 15.09], [-0.0, 0.77, 15.77], [-1.53, 2.76, 16.42], [-0.0, 4.79, 17.13], [4.56, 6.81, 17.81], [6.13, 8.82, 18.49], [1.53, 4.21, 19.2], [-3.06, 6.21, 19.85], [-1.5, 1.58, 20.53], [-0.0, 3.59, 21.21], [-1.53, 5.59, 21.86], [6.13, 7.62, 22.57], [4.56, 9.63, 23.25], [-3.06, 5.01, 23.93], [7.66, 7.04, 24.64], [-0.0, 2.4, 25.29], [-1.5, 4.41, 25.97], [-0.0, 6.42, 26.65], [4.6, 8.42, 27.3], [-3.06, 3.75, 28.01], [1.42, 5.93, 28.73], [0.44, 0.97, 29.74], [-1.16, 3.15, 29.73], [-0.88, 5.9, 30.12], [3.69, 7.86, 32.45], [-2.11, 2.97, 32.06], [0.49, 5.4, 32.53], [4.65, 9.59, 45.06], [4.65, 6.28, 45.23], [6.17, 7.39, 42.55], [3.11, 8.5, 42.46], [4.64, 9.61, 39.82], [4.64, 6.29, 39.82], [6.13, 7.37, 37.18], [3.07, 8.5, 37.0], [4.61, 9.64, 34.29], [4.68, 6.29, 34.4], [-1.48, 11.81, 45.06], [-1.47, 8.49, 45.23], [0.05, 9.61, 42.55], [-3.02, 10.71, 42.46], [-1.48, 11.82, 39.82], [-1.48, 8.51, 39.82], [0.05, 9.63, 37.29], [-3.01, 10.66, 37.02], [-1.48, 11.92, 34.37], [-1.22, 8.67, 34.69], [1.59, 7.38, 45.06], [1.59, 4.06, 45.23], [3.11, 5.18, 42.55], [0.05, 6.29, 42.46], [1.58, 7.4, 39.82], [1.58, 4.08, 39.82], [3.12, 5.15, 37.09], [0.09, 6.34, 37.03], [1.68, 7.23, 34.22], [1.55, 3.93, 34.46], [-4.54, 9.59, 45.06], [-4.54, 6.28, 45.23], [-3.02, 7.39, 42.55], [-6.08, 8.5, 42.46], [-4.55, 9.61, 39.82], [-4.55, 6.29, 39.82], [-2.98, 7.4, 37.2], [-6.07, 8.41, 36.97], [-4.53, 9.51, 34.22], [-4.62, 6.24, 34.79], [-1.48, 5.17, 45.06], [-1.47, 1.85, 45.23], [0.05, 2.97, 42.55], [-3.02, 4.08, 42.46], [-1.48, 5.19, 39.82], [-1.48, 1.87, 39.82], [0.07, 3.0, 37.19], [-3.05, 4.08, 37.05], [-1.5, 5.25, 34.43], [-1.48, 1.89, 34.72], [-7.61, 7.38, 45.06], [1.59, 10.7, 45.23], [-6.08, 5.18, 42.55], [0.05, 12.93, 42.46], [-7.61, 7.4, 39.82], [1.58, 10.72, 39.82], [-6.09, 5.14, 37.3], [0.1, 12.96, 37.03], [-7.62, 7.27, 34.19], [1.46, 10.56, 34.77]], "relaxed_positions_A": [[-0.12, 13.02, 7.32], [1.1, 7.86, 6.61], [2.75, 9.18, 8.04], [1.69, 11.7, 8.38], [0.1, 7.21, 8.88], [-1.43, 9.18, 9.7], [0.02, 11.26, 10.34], [-4.6, 6.59, 10.98], [3.06, 8.6, 11.69], [1.5, 10.62, 12.37], [-6.13, 5.99, 13.05], [-1.53, 8.02, 13.76], [0.0, 10.02, 14.41], [-4.56, 5.39, 15.09], [3.06, 7.4, 15.77], [1.53, 9.4, 16.42], [-6.13, 4.79, 17.13], [-1.56, 6.81, 17.81], [0.0, 8.82, 18.49], [-4.6, 4.21, 19.2], [0.0, 12.85, 19.85], [1.56, 8.22, 20.53], [3.06, 10.23, 21.21], [-7.66, 5.59, 21.86], [0.0, 7.62, 22.57], [-1.56, 9.63, 23.25], [0.0, 11.65, 23.93], [1.53, 7.04, 24.64], [3.06, 9.04, 25.29], [1.56, 11.05, 25.97], [-6.13, 6.42, 26.65], [-1.53, 8.42, 27.3], [-0.14, 10.58, 27.97], [-4.69, 5.66, 28.7], [3.25, 7.7, 29.59], [1.5, 9.8, 29.95], [-6.88, 5.68, 30.17], [-2.94, 7.4, 33.2], [-0.23, 10.34, 31.84], [-6.15, 5.12, 33.03], [2.94, 6.38, 7.32], [-5.03, 7.86, 6.61], [-3.38, 9.18, 8.04], [4.76, 5.06, 8.38], [-6.03, 7.21, 8.88], [1.63, 2.54, 9.7], [3.08, 4.62, 10.34], [7.66, 6.59, 10.98], [-3.06, 8.6, 11.69], [4.56, 3.98, 12.37], [6.13, 5.99, 13.05], [1.53, 1.38, 13.76], [3.06, 3.38, 14.41], [-1.5, 12.03, 15.09], [-3.06, 7.4, 15.77], [-4.6, 9.4, 16.42], [6.13, 4.79, 17.13], [-7.69, 6.81, 17.81], [-6.13, 8.82, 18.49], [-1.53, 10.85, 19.2], [3.06, 6.21, 19.85], [-4.56, 8.22, 20.53], [-3.06, 10.23, 21.21], [4.6, 5.59, 21.86], [-6.13, 7.62, 22.57], [1.5, 3.0, 23.25], [3.06, 5.01, 23.93], [-4.6, 7.04, 24.64], [-3.06, 9.04, 25.29], [4.63, 4.41, 25.97], [6.13, 6.42, 26.65], [1.53, 1.78, 27.3], [2.93, 3.93, 27.96], [7.48, 5.86, 28.83], [-2.94, 7.58, 29.47], [-4.72, 9.48, 29.84], [4.97, 5.57, 30.05], [-0.61, 0.56, 32.57], [2.67, 1.94, 31.48], [5.71, 4.7, 32.67], [-3.19, 6.38, 7.32], [7.23, 7.86, 6.61], [-0.31, 2.54, 8.04], [-1.37, 5.06, 8.38], [6.23, 7.21, 8.88], [4.7, 9.18, 9.7], [-3.04, 4.62, 10.34], [1.53, 6.59, 10.98], [0.0, 1.96, 11.69], [-1.56, 3.98, 12.37], [0.0, 5.99, 13.05], [4.6, 8.02, 13.76], [-3.06, 3.38, 14.41], [1.56, 5.39, 15.09], [0.0, 0.77, 15.77], [-1.53, 2.76, 16.42], [0.0, 4.79, 17.13], [4.56, 6.81, 17.81], [6.13, 8.82, 18.49], [1.53, 4.21, 19.2], [-3.06, 6.21, 19.85], [-1.5, 1.58, 20.53], [0.0, 3.59, 21.21], [-1.53, 5.59, 21.86], [6.13, 7.62, 22.57], [4.56, 9.63, 23.25], [-3.06, 5.01, 23.93], [7.66, 7.04, 24.64], [0.0, 2.4, 25.29], [-1.5, 4.41, 25.97], [0.0, 6.42, 26.65], [4.6, 8.42, 27.3], [-3.01, 3.72, 28.04], [1.41, 5.92, 28.75], [0.37, 0.91, 29.64], [-1.12, 3.16, 29.79], [-0.9, 5.94, 30.15], [3.52, 7.94, 32.59], [-2.26, 2.99, 32.03], [0.49, 5.48, 32.61], [4.67, 9.56, 44.97], [4.67, 6.24, 45.14], [6.19, 7.35, 42.46], [3.13, 8.46, 42.37], [4.66, 9.57, 39.73], [4.66, 6.25, 39.73], [6.15, 7.34, 37.15], [3.12, 8.49, 37.03], [4.62, 9.65, 34.3], [4.68, 6.33, 34.42], [-1.46, 11.77, 44.97], [-1.46, 8.45, 45.14], [0.06, 9.57, 42.46], [-3.0, 10.68, 42.37], [-1.47, 11.79, 39.73], [-1.47, 8.47, 39.73], [0.08, 9.59, 37.2], [-2.98, 10.65, 37.0], [-1.5, 11.95, 34.37], [-1.23, 8.68, 34.62], [1.6, 7.34, 44.97], [1.61, 4.02, 45.14], [3.12, 5.14, 42.46], [0.06, 6.25, 42.37], [1.6, 7.36, 39.73], [1.6, 4.04, 39.73], [3.13, 5.12, 37.07], [0.07, 6.28, 37.08], [1.67, 7.17, 34.4], [1.54, 3.9, 34.45], [-4.53, 9.56, 44.97], [-4.52, 6.24, 45.14], [-3.0, 7.35, 42.46], [-6.06, 8.46, 42.37], [-4.53, 9.57, 39.73], [-4.53, 6.25, 39.73], [-2.96, 7.38, 37.16], [-6.07, 8.38, 36.96], [-4.51, 9.48, 34.26], [-4.6, 6.24, 34.74], [-1.46, 5.13, 44.97], [-1.46, 1.81, 45.14], [0.06, 2.93, 42.46], [-3.0, 4.04, 42.37], [-1.47, 5.15, 39.73], [-1.47, 1.83, 39.73], [0.08, 2.99, 37.15], [-3.04, 4.07, 37.04], [-1.49, 5.28, 34.46], [-1.47, 1.88, 34.72], [-7.59, 7.34, 44.97], [1.61, 10.66, 45.14], [-6.07, 5.14, 42.46], [0.06, 12.89, 42.37], [-7.6, 7.36, 39.73], [1.6, 10.68, 39.73], [-6.11, 5.11, 37.24], [0.06, 12.95, 37.03], [-7.65, 7.26, 34.25], [1.43, 10.5, 34.64]], "largest_force_eV_per_A": 0.039}, "notes_on_the_results": {"warnings": ["The joined cell has rearranged, moving an atom of Se in AgInSe₂ by 2.5 Å, and another search could end elsewhere.", "The crystals have begun to react or mix, and the values include that. These atoms have lost at least half of their shortest bonds to their own crystal, and are bonded to the other: 4 Se of AgInSe₂ (from In to Mg), 1 In of AgInSe₂ (from Se to Mg), 1 In of AgInSe₂ (from Se to Tm) and 1 Se of AgInSe₂ (from In to Tm)."]}, "run_times": ["structure search with the learned potential PET-MAD and D3 (180 atoms): 357 s on 16 vCPUs (AMD EPYC).", "r²SCAN+rVV10 potentials and edges of a bulk crystal in our DFT code (8 atoms): 7 s on 16 vCPUs (AMD EPYC).", "HSE06 band edges of a bulk crystal in our DFT code (8 atoms): 14 s on 16 vCPUs (AMD EPYC).", "r²SCAN+rVV10 relaxation of a slab in our DFT code, 5 runs (60 to 180 atoms): 53 to 2,178 s each on 16 vCPUs (AMD EPYC, Intel Xeon).", "r²SCAN+rVV10 single point of a slab in our DFT code, 2 runs (180 atoms): 646 to 1,000 s each on 60 vCPUs (Intel Xeon).", "r²SCAN+rVV10 single point of a slab in our DFT code, 3 runs (60 to 120 atoms): 142 to 483 s each on 16 vCPUs (AMD EPYC, Intel Xeon)."]}